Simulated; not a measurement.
{"title": "Electromigration barriers: the Si vacancy in Ni3Si", "crystal": {"formula": "Ni3Si", "structure": "L12", "space group": "Pm-3m (221)", "r²SCAN conventional cell's edges in Å, and its angles": [3.464, 3.464, 3.464, 90.0, 90.0, 90.0]}, "method": "Plane-wave PAW DFT in our DFT code, in a periodic cell of 128 sites, at the perfect crystal's lattice at 0 K, with no spin–orbit coupling or zero-point energy. The learned potential PET-MAD proposed the starting structures, and gives none of the values. Structures and vibrations are r²SCAN's, without spin, with 0.25 eV of Gaussian smearing and k-points about 0.26 Å⁻¹ apart. Energies are single points on an interpolated mesh that is three times as fine, extrapolated from 0.15 eV of smearing to none, each with a search for lower electronic and magnetic states at 0.32 Å⁻¹. PBEsol and RPBE take those structures, scaled to their own volumes of the crystal. The smooth cutoff's middle is 480 eV in r²SCAN and 360 eV in the others. Each energy is corrected to zero pressure, by r²SCAN's stress and bulk modulus. The vibrations of the saddle of hop 3 and the saddle of hop 5 were run separately, in 44 minutes on an H100, and aren't among its listed runs.", "lab_check": "This method missed its lab check. The main method differed from the measured values of 12 energies of vacancies' formation and migration by 12% on average; 5 elements' activation energies of self-diffusion by 3% on average; 5 elements' diffusion coefficients at high temperatures by a factor of 6.9 on average (all too low); 7 tracers' activation energies in compounds by 27% on average (5 too high); and 4 tracers' diffusion coefficients in compounds by a factor of 110 on average (all too low). Those are in Al, Co, Cu, Mo, MoSi2, Ni2Si, Ni3Al, NiAl, TiAl and W, and we found no firm value for Ru, Rh or Ir. Only the compounds' tracers were outside our limits. Compounds were taken as exactly stoichiometric, though a slight excess of one element can move their energies by more than these misses.", "our_tests": "In r²SCAN, in five or six crystals of high symmetry, cells of over twice the size moved 24 single defects' formation energies by 2% on average (0.13 eV at most), and 10 vacancies' barriers by 2% (0.08 eV). One of those cells' 9 searches for an interstitial missed its lowest form, by 0.2 eV. Denser k-points moved such energies by under 1% on average, and prefactors by up to threefold. A second search, on another potential, repeated 20 of 20 defects' barriers, and VASP's single points differed on 13 by under 1% on average (0.04 eV at most). A search can still miss a lower form or route. ", "about": "As this defect travels it carries 1 Si atom the other way. A migration barrier is the highest saddle of the lowest route found on which the defect advances without end, over the lowest form that has the same atoms, which needn't lie on that route. How much it carries depends on its number too, so the activation energy adds its formation energy, with atoms taken from or given to the bulk. That is an effective energy at 300 °C, with the chemical potentials that the bulk's single defects set at the exact composition. Rates are from classical harmonic transition-state theory, with the forms in equilibrium with each other, and are poor for barriers under about 0.15 eV. All methods use r²SCAN's vibrations of all the free atoms, in which any mode under 1.0 THz counts as that, but for a saddle's unstable one. Diffusion is that of a walk on the listed hops. A hop with no prefactor of its own takes that of r²SCAN's limiting one, and a form with no vibrations of its own takes the entropy of r²SCAN's lowest. The walk's count of parallel paths can be threefold off. The temperatures stand for a working chip, an accelerated test and the hottest step in making its wiring, at zero pressure. The current's force isn't calculated here. Lengths are in Å, volumes in Å³, charges in e and moments in μB. Bader charges are rough, and are left out where the program found their basins unstable.", "search": {"about": "The potential tried hops of near atoms of either element into an empty site, and of two in a chain where one alone fell back. The defect had to stay within about 5 Å across, with at most three further misplaced atoms or empty sites. It sought no saddle over 7 eV. r²SCAN screened the likely hops by single points, and refined the lowest routes by climbing-image elastic bands.", "on the potential": {"forms": 25, "elastic bands": 67}, "in r²SCAN": {"single points": 24, "relaxations": 7, "elastic bands": 7}}, "effective formation energy of its lowest form, eV": {"r²SCAN": 2.03, "PBEsol": 2.29, "RPBE": 1.94, "spread": "0.35 eV, or 17% of their mean size"}, "supercell": [[6.9283, 6.9283, 6.9283], [6.9283, -6.9283, -6.9283], [-6.9283, 6.9283, -6.9283]], "perfect crystal, in r²SCAN": {"Si": {"mean Bader charge": 0.48, "mean Bader volume": 10.6}, "Ni": {"mean Bader charge": -0.16, "mean Bader volume": 10.3}}, "forms, with energies over each method's lowest": [{"form": 1, "energy, eV": {"r²SCAN": 0.0, "PBEsol": 0.0, "RPBE": 0.0}, "in r²SCAN": {"parts": [{"part": "Si vacancy", "neighbours": {"Ni": "12 at 2.45"}, "neighbours in the perfect cell": {"Ni": "12 at 2.45"}, "neighbours' mean Bader charges": {"Ni": -0.13}}], "structure": {"elements, in order": "Si31Ni96", "positions": [[-3.4641, 3.4642, -3.5175], [-3.464, 6.9147, -3.4777], [0.0, 0.0, -10.3924], [-0.0135, 0.0136, -6.9282], [0.0, 0.0, -3.4641], [0.0135, -0.0135, 0.0], [-0.0532, 3.4641, -6.9283], [-0.0135, 3.4642, -3.4777], [0.0, 3.4641, 0.0], [0.0, 6.9283, -3.4641], [0.0135, 6.9418, 0.0], [0.0531, 10.3924, -0.0001], [3.4642, -3.4641, -6.9282], [3.4642, -3.4641, -3.4109], [3.4642, 0.0, -6.9283], [3.4642, -0.0135, -3.4506], [3.4641, -0.0531, -0.0001], [3.4642, 3.4642, -6.9282], [3.4642, 3.4642, -3.4641], [3.4642, 3.4642, 0.0], [3.4641, 3.4641, 3.4642], [3.4641, 6.9419, -3.4505], [3.464, 6.9814, 0.0002], [3.4642, 6.9418, 3.4506], [6.9148, -3.4641, -3.4505], [6.9283, 0.0, -3.4641], [6.9148, -0.0135, 0.0], [6.9419, 3.4642, -3.4778], [6.9283, 3.4642, 0.0], [6.9418, 3.4642, 3.4776], [10.3924, 0.0001, 0.0001], [-3.4641, 5.1933, -5.1994], [-1.735, 5.1932, -6.9283], [-1.7351, 3.4641, -5.1992], [3.4642, -1.735, -8.6681], [-1.7276, 5.2008, -3.4628], [-1.735, 3.4641, -1.74], [3.4642, 1.7356, -8.6567], [-1.7358, 8.6642, -3.4641], [-1.7357, 6.9283, -1.7283], [0.0014, 1.7275, -8.6649], [1.7359, 1.7359, -10.3924], [1.7359, 0.0, -8.6566], [0.0013, 1.7275, -5.1916], [1.7243, 1.735, -6.9282], [1.7359, 0.0001, -5.2], [0.0, 1.7359, -1.7282], [1.7358, 1.7359, -3.4641], [1.7275, 0.0014, -1.7367], [6.9283, -5.1924, -5.2], [1.735, 1.7242, 0.0], [-5.2008, 6.9296, -5.1916], [0.0013, 5.2007, -5.1916], [1.7242, 5.1933, -6.9282], [1.7242, 3.4641, -5.1991], [0.0, 5.1924, -1.7283], [1.7358, 5.1924, -3.4641], [1.7357, 3.4641, -1.7284], [6.9283, -1.7358, -5.1999], [1.735, 5.2041, 0.0], [1.7357, 3.4642, 1.7285], [-0.0013, 8.6559, -1.7367], [1.7275, 8.6558, -3.4655], [1.7274, 6.9269, -1.7366], [6.9269, 1.7275, -5.1916], [1.735, 8.6633, -0.0001], [1.7274, 6.9269, 1.7367], [6.927, 5.2007, -5.1916], [-5.1933, 5.1933, -6.9283], [1.7351, 10.3924, 1.7289], [3.4642, -1.735, -5.1883], [5.1926, -1.7357, -6.9282], [5.1934, -3.4641, -5.1882], [3.4642, -1.735, -1.7291], [5.2008, -1.7275, -3.4654], [-1.7351, 3.4641, -8.6573], [3.4642, 1.7357, -5.1998], [5.2041, 1.735, -6.9283], [5.1924, 0.0, -5.2], [3.4642, 1.7242, -1.7292], [5.1925, 1.7359, -3.4641], [5.2009, 0.0014, -1.7367], [3.4641, 1.7242, 1.7292], [5.1932, 1.7243, 0.0], [-1.7275, 6.9296, -5.1917], [3.4641, 5.1926, -5.1997], [5.2041, 5.1933, -6.9282], [5.2041, 3.4642, -5.1991], [3.4641, 5.2041, -1.7292], [5.1925, 5.1924, -3.4641], [5.1926, 3.4642, -1.7285], [3.4641, 5.2041, 1.7292], [5.1932, 5.2041, 0.0], [5.1925, 3.4642, 1.7285], [10.3924, -1.7357, -1.7284], [5.1924, 5.1924, 3.4641], [-1.7243, 10.3924, -1.7291], [3.4641, 8.6633, -1.729], [-1.7274, 1.7274, -10.3937], [5.2009, 6.9269, -1.7366], [3.4641, 8.6633, 1.729], [-1.7352, 1.7352, -6.9282], [5.2008, 6.9269, 1.7366], [10.3924, 1.735, -1.7399], [-1.7275, 1.7274, -3.4628], [5.1924, 6.9283, 5.2], [6.9296, -1.7275, -1.7367], [8.6641, -1.7358, -3.4641], [1.7243, 3.4641, -8.6573], [6.9283, 1.7359, -1.7282], [8.6557, 1.7274, -3.4628], [8.6641, 0.0, -1.7282], [6.9283, 1.7359, 1.7283], [8.664, 1.7357, 0.0001], [1.7358, 6.9283, -5.1999], [6.9283, 5.1924, -1.7283], [1.7277, -1.7275, -10.3911], [8.6633, 3.4642, -1.74], [6.9282, 5.1924, 1.7283], [1.7357, -1.7357, -6.9282], [8.6632, 3.4642, 1.74], [6.9269, 5.2008, 5.1915], [1.7275, -1.7273, -3.4655], [1.735, 10.3925, -1.7291], [10.3924, 1.735, 1.74], [5.1925, -5.1925, -6.9282], [5.1924, 6.9283, -5.2]]}}}, {"form": 2, "energy, eV": {"r²SCAN": 0.49, "PBEsol": 0.55, "RPBE": 0.49}, "in r²SCAN": {"parts": ["Ni vacancy", {"part": "Ni on Si's site", "moment": 1.01}], "the parts' distances from each other, from an antisite's lattice site": [2.45]}}, {"form": 3, "energy, eV": {"r²SCAN": 0.85, "PBEsol": 0.94, "RPBE": 0.8}, "in r²SCAN": {"parts": ["Si vacancy", "Si on Ni's site", {"part": "Ni on Si's site", "moment": 0.82}], "the parts' distances from each other, from an antisite's lattice site": [2.45, 3.46, 2.45]}}, {"form": 4, "energy, eV": {"r²SCAN": 1.43, "PBEsol": 1.5, "RPBE": 1.31}, "in r²SCAN": {"parts": ["Ni vacancy", "Si on Ni's site", {"part": "Ni on Si's site", "moment": 0.79}, {"part": "Ni on Si's site", "moment": 0.79}], "the parts' distances from each other, from an antisite's lattice site": [2.45, 4.24, 4.24, 2.45, 2.45, 3.46]}}, {"form": 5, "energy, eV": {"r²SCAN": 1.44, "PBEsol": 1.53, "RPBE": 1.36}, "in r²SCAN": {"parts": ["Ni vacancy", "Si on Ni's site", {"part": "Ni on Si's site", "moment": 0.76}, {"part": "Ni on Si's site", "moment": 0.76}], "the parts' distances from each other, from an antisite's lattice site": [2.45, 2.45, 2.45, 2.45, 2.45, 3.46]}}, {"form": 6, "energy, eV": {"r²SCAN": 1.44, "PBEsol": 1.54, "RPBE": 1.36}, "in r²SCAN": {"parts": ["Ni vacancy", "Si on Ni's site", {"part": "Ni on Si's site", "moment": 0.8}, {"part": "Ni on Si's site", "moment": 0.79}], "the parts' distances from each other, from an antisite's lattice site": [2.45, 4.24, 2.45, 2.45, 2.45, 3.46]}}, {"form": 7, "energy, eV": {"r²SCAN": 1.61, "PBEsol": 1.69, "RPBE": 1.46}, "in r²SCAN": {"parts": ["Ni vacancy", "Si on Ni's site", {"part": "Ni on Si's site", "moment": 0.77}, {"part": "Ni on Si's site", "moment": 0.77}], "the parts' distances from each other, from an antisite's lattice site": [3.46, 2.45, 2.45, 2.45, 2.45, 3.46]}}], "hops, with energies likewise": [{"hop": 1, "from form": 3, "to form": 2, "moves": ["Si goes 2.22 Å along about ⟨01-1⟩, from Ni's site to Si's site"], "saddle, eV": {"r²SCAN": 1.35, "PBEsol": 1.35, "RPBE": 1.18}}, {"hop": 2, "from form": 1, "to form": 2, "moves": ["Ni goes 2.39 Å along about ⟨011⟩, from Ni's site to Si's site"], "saddle, eV": {"r²SCAN": 1.5, "PBEsol": 1.54, "RPBE": 1.35}}, {"hop": 3, "from form": 6, "to form": 4, "moves": ["Ni goes 2.18 Å along about ⟨01-1⟩, from Ni's site to Ni's site"], "saddle, eV": {"r²SCAN": 2.35, "PBEsol": 2.36, "RPBE": 2.01}, "r²SCAN Vineyard prefactor from form 1, THz": 120.0}, {"hop": 4, "from form": 3, "to form": 7, "moves": ["Ni goes 2.35 Å along about ⟨011⟩, from Ni's site to Si's site"], "saddle, eV": {"r²SCAN": 2.3, "PBEsol": 2.36, "RPBE": 1.98}, "r²SCAN Vineyard prefactor from form 1, THz": 130.0}, {"hop": 5, "from form": 3, "to form": 6, "moves": ["Ni goes 2.33 Å along about ⟨110⟩, from Ni's site to Si's site"], "saddle, eV": {"r²SCAN": 2.42, "PBEsol": 2.42, "RPBE": 2.11}, "r²SCAN Vineyard prefactor from form 1, THz": 120.0}, {"hop": 6, "from form": 3, "to form": 5, "moves": ["Ni goes 2.41 Å along about ⟨10-1⟩, from Ni's site to Si's site"], "saddle, eV": {"r²SCAN": 2.36, "PBEsol": 2.49, "RPBE": 2.14}, "r²SCAN Vineyard prefactor from form 1, THz": 110.0}], "directions": {"in any direction": {"the hops in one period of r²SCAN's route, each in some orientation and sense": [4, 4, 1, 2, 2, 1], "limiting hop": {"r²SCAN": 4, "PBEsol": 4, "RPBE": 4}, "migration barrier, eV": {"r²SCAN": 2.3, "PBEsol": 2.36, "RPBE": 1.98, "spread": "0.38 eV, or 17% of their mean size"}, "activation energy, with its formation, eV": {"r²SCAN": 4.33, "PBEsol": 4.65, "RPBE": 3.92, "spread": "0.73 eV, or 17% of their mean size"}, "r²SCAN migration volume": 3.3, "rates": {"r²SCAN unstable mode, i THz": 3.8, "r²SCAN Vineyard prefactor from form 1, in the fixed cell, THz": 130.0, "prefactor with thermal expansion, as used, THz": 1100.0, "log10 of the passages over one such saddle each way, per second, over the number of defects in the lowest form": {"100 °C": {"r²SCAN": -16.0, "PBEsol": -16.9, "RPBE": -11.7, "spread": 5.2}, "300 °C": {"r²SCAN": -5.2, "PBEsol": -5.7, "RPBE": -2.4, "spread": 3.3}, "400 °C": {"r²SCAN": -2.2, "PBEsol": -2.7, "RPBE": 0.2, "spread": 2.9}}}, "log10 of the defect's own diffusion coefficient at 300 °C, in cm²/s": {"r²SCAN": -19.6, "PBEsol": -20.2, "RPBE": -16.9}, "limiting saddle, in r²SCAN": {"moving atoms": [{"element": "Ni", "off the straight line": 0.03, "neighbours": {"Ni": "2 at 2.30, 2 at 2.32, 1 at 2.60, 1 at 2.62", "Si": "1 at 2.39, 1 at 2.73"}, "Bader charge": 0.14, "Bader volume": 11.8, "moment": 0.82}], "structure": {"elements, in order": "Si31Ni96", "positions": [[-3.4641, 4.9047, -5.1469], [-3.4641, 6.9615, -3.3647], [0.0292, -0.0107, -10.3984], [0.0019, -0.0049, -6.9414], [0.0305, -0.0207, -3.4636], [0.0265, -0.0099, 0.0002], [-0.0014, 3.4577, -6.972], [-0.0044, 3.4796, -3.4309], [-0.0093, 3.4722, -0.0154], [-0.0292, 6.9176, -3.4702], [-0.0019, 6.9234, -0.0132], [0.0014, 10.3859, -0.0437], [3.4642, -3.4745, -6.9708], [3.4642, -3.475, -3.4433], [3.4641, -0.0188, -6.9494], [3.4641, -0.0135, -3.4508], [3.4641, 0.0359, -0.0904], [3.4642, 3.4764, -6.924], [3.4641, 3.4765, -3.4751], [3.4641, 3.4879, 0.0084], [3.4641, 3.4908, 3.463], [3.4642, 6.9398, -3.4664], [3.4641, 6.9591, -0.0351], [3.4641, 7.0101, 3.4792], [6.9226, -3.4562, -3.4572], [6.8978, -0.0207, -3.4636], [6.9018, -0.0099, 0.0002], [6.9327, 3.4795, -3.4309], [6.9376, 3.4722, -0.0154], [6.934, 3.472, 3.4711], [10.3924, 0.0239, -0.0266], [-3.4641, 3.3468, -6.7831], [-1.7823, 5.1962, -6.91], [-1.4965, 3.4506, -5.2149], [3.4641, -1.7374, -8.6186], [-1.8316, 5.1575, -3.4813], [-1.7452, 3.4581, -1.747], [3.4641, 1.736, -8.6694], [-1.7205, 8.6551, -3.4731], [-1.7154, 6.9204, -1.7399], [0.0071, 1.7472, -8.6615], [1.7205, 1.7269, -10.4013], [1.7154, -0.0079, -8.6682], [0.0298, 1.5997, -5.2421], [1.7589, 1.7348, -6.9385], [1.8333, -0.0062, -5.1969], [0.0361, 1.745, -1.6549], [1.7045, 1.7413, -3.4614], [1.7274, -0.0054, -1.7363], [6.9479, -5.2804, -5.2217], [1.7781, 1.7234, 0.0211], [-4.9951, 6.8908, -5.1836], [-0.0044, 5.3292, -5.1872], [1.7216, 5.1928, -6.927], [1.6291, 3.4678, -5.2008], [-0.0057, 5.1833, -1.7586], [1.7423, 5.1954, -3.4726], [1.7541, 3.4763, -1.7146], [6.9403, -1.6461, -5.1893], [1.7272, 5.2287, 0.0047], [1.6535, 3.4806, 1.7326], [-0.0071, 8.6754, -1.7332], [1.7042, 8.6625, -3.4775], [1.7035, 6.9287, -1.757], [6.8985, 1.5997, -5.2421], [1.7356, 8.6226, -0.0002], [1.8832, 6.9749, 1.7447], [6.9327, 5.3292, -5.1872], [-5.1459, 5.1962, -6.91], [1.4965, 10.3788, 1.7134], [3.4641, -1.8194, -5.2168], [5.2241, -1.7323, -6.9255], [5.2715, -3.4672, -5.2031], [3.4641, -1.7387, -1.7412], [5.1926, -1.7435, -3.4735], [-1.752, 3.4534, -8.6502], [3.4642, 1.8151, -5.1767], [5.1694, 1.7348, -6.9385], [5.095, -0.0062, -5.197], [3.4641, 1.7387, -1.7685], [5.2238, 1.7412, -3.4614], [5.2009, -0.0054, -1.7363], [3.4641, 1.8414, 1.7622], [5.1502, 1.7234, 0.0211], [-1.9332, 6.8908, -5.1836], [3.4642, 5.1287, -5.2107], [5.2067, 5.1927, -6.927], [5.2993, 3.4678, -5.2007], [3.4641, 5.2251, -1.7258], [5.186, 5.1955, -3.4725], [5.1741, 3.4762, -1.7146], [3.4641, 5.1429, 1.7307], [5.2011, 5.2286, 0.0047], [5.2748, 3.4806, 1.7326], [10.3924, -1.6979, -1.7282], [5.1879, 5.2283, 3.4667], [-1.7495, 10.4023, -1.7481], [3.4642, 8.6291, -1.7563], [-1.7041, 1.7343, -10.4057], [5.2249, 6.9287, -1.757], [3.4642, 9.626, 2.6884], [-1.7356, 1.6944, -6.9285], [5.0451, 6.9749, 1.7447], [10.3924, 1.7377, -1.8235], [-1.5643, 1.6884, -3.4334], [5.2279, 6.9308, 5.2204], [6.9152, -1.7477, -1.7297], [8.6686, -1.7, -3.4616], [1.7495, 3.474, -8.6763], [6.8922, 1.745, -1.6549], [8.4926, 1.6884, -3.4334], [8.6286, 0.0026, -1.7079], [6.9086, 1.6478, 1.7065], [8.687, 1.7377, -0.0007], [1.8082, 6.9358, -5.2033], [6.9339, 5.1833, -1.7586], [1.8316, -1.7708, -10.4096], [8.6735, 3.4581, -1.7469], [6.9163, 5.2821, 1.739], [1.7042, -1.7323, -6.9255], [8.5851, 3.461, 1.7251], [6.9413, 5.1806, 5.1986], [1.7357, -1.7435, -3.4735], [1.752, 10.3816, -1.7219], [10.3924, 1.8035, 1.7476], [5.1695, -5.1905, -6.9289], [5.1201, 6.9358, -5.2033]]}}}}, "for reference, copper's vacancy, calculated alike": {"migration barrier, eV": {"r²SCAN": 0.81, "PBEsol": 0.82, "RPBE": 0.69}, "activation energy, with its formation, eV": {"r²SCAN": 1.96, "PBEsol": 2.07, "RPBE": 1.68}}, "doubts": ["Some of these results are doubtful; see the notes after them."], "notes_on_the_results": {"doubts": ["The search found other magnetic states, lower by up to 0.40 eV in r²SCAN, 0.06 eV in PBEsol and 0.10 eV in RPBE. Their energies are used, but their structures weren't relaxed again. r²SCAN tends to overstate metals' magnetism.", "Among the single defects, which set the chemical potentials: The search found other magnetic states, lower by up to 0.41 eV in r²SCAN and 0.11 eV in RPBE. Their energies are used, but their structures weren't relaxed again. r²SCAN tends to overstate metals' magnetism."]}, "run_times": ["r²SCAN relaxation of the crystal, and its stresses in each functional, in our DFT code (4 atoms): 40 s on 16 vCPUs (AMD EPYC).", "r²SCAN relaxation in our DFT code (128 atoms): 12 s on 16 vCPUs (AMD EPYC).", "r²SCAN single point, with a search for lower electronic states, in our DFT code (128 atoms): 2,692 s on 16 vCPUs (AMD EPYC).", "PBEsol single point, with a search for lower electronic states, in our DFT code, 13 runs (127 to 128 atoms): 16 to 25 s each on one H200.", "RPBE single point, with a search for lower electronic states, in our DFT code, 14 runs (127 to 128 atoms): 16 to 33 s each on one H200.", "r²SCAN vibrations in our DFT code, 5 runs (127 to 128 atoms): 13 to 1,098 s each on one H200.", "search for forms and paths on a learned potential (127 atoms): 745 s on 16 vCPUs (AMD EPYC).", "r²SCAN single points on proposed structures in our DFT code, 4 runs (127 atoms): 19 to 23 s each on one H200.", "r²SCAN relaxation in our DFT code, 7 runs (127 atoms): 9 to 12 s each on one H200.", "r²SCAN climbing-image elastic band in our DFT code, 7 runs (127 atoms): 22 to 37 s each on one H200.", "r²SCAN single point, with a search for lower electronic states, in our DFT code, 13 runs (127 atoms): 45 to 67 s each on one H200.", "PBEsol single point, with a search for lower electronic states, in our DFT code (127 atoms): 24 s on one H100."]}